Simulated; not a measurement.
{"material": "P6₃/mcm Zr₅Al₃C(10-10) on P2₁/c Pb₂O₃(10-1)", "family": "metals on semiconductors and insulators", "design": {"substrate": "Pb2O3", "film": "Zr5Al3C", "fit": 1}, "method": "One abrupt interface between two stoichiometric slabs in vacuum, at 0 K, with the film strained to the substrate. Indices are on the axes of each space group's standard setting. Each crystal was relaxed beforehand in r²SCAN+rVV10 in VASP. The learned potential PET-MAD ranked its faces and endings, and with D3 chose the arrangement, and but for magnetic metals and some other magnets set the film's thinning and inner displacements and each slab's far face, which DFT holds as they are. r²SCAN+rVV10 in our DFT code (PAW, 480 eV, dipole correction) relaxed up to 6 Å on each side of the interface, and the same atoms of each slab alone, for up to three pairs of endings. The values are those of the pair with the highest work of separation less the cost of its two cuts, which is the potential's less what the bare slabs gain in DFT. Band edges are those of the unstrained bulk crystals in HSE06, plus any spin–orbit shift from r²SCAN in VASP, lined up by the atoms' potentials in each slab's middle, and followed to the interface along any field there.", "check_against_measurements": {"summary": "The barriers were compared with published measurements on 249 pairs, whatever face was measured and with a pair's two barriers related by its measured gap, and were 0.45 eV off for electrons and 0.53 for holes (root mean square), with the largest misses on wide gaps. Their differences between two substrates under one metal beat predicting none, though for electrons only narrowly without the gaps of over 5 eV, but those between two metals on one substrate didn't: they were 0.44 eV off against 0.38, though 70% of those measured at 0.2 eV or more had the right sign. The works were compared with those of 62 pairs, mostly from liquid drops on ceramics or glass and then raised by 28% (the median by which the solid metals' calculated surface energies exceed their liquids' measured surface tensions), and were 0.76 J/m² too high on average, most of all on nitrides, SiC and diamond, and their differences were worse than predicting none (1.04 against 0.54 J/m²). The dipole is unchecked. Where two metals' barriers were calculated to differ by 0.65 eV or more, the measured difference was typically a third of that, so a ranking of metals is the calculation's, and may not hold in real contacts. The 25 electron barriers that were calculated at 0.6 eV or less, with 1.5 eV or more for holes, were 0.5 eV too low on average. About a fifth of the library was added after this comparison: most of its magnets, ordered alloys and semimetals, every crystal of over 24 atoms, and those with Pr, Nd or a noble gas. Eleven electron barriers with those metals, seven of them Cr's, were then 0.77 eV off, or 0.43 without Cr on BN, which was 2.2 eV too low. Three more were stopped unfinished.", "properties": {"electron barrier": {"bar": "missed, with an error in a change of substrate of 0.63 eV, against a bar of 0.40 and 1.31 for predicting no change", "least_change_taken_as_resolved": "0.65 eV"}, "hole barrier": {"bar": "missed, with an error in a change of substrate of 0.80 eV, against a bar of 0.40 and 1.71 for predicting no change", "least_change_taken_as_resolved": "0.8 eV"}}, "failed": {"a barrier's change between two metals on one substrate": "an error of 0.44 eV, against a bar of 0.40 and 0.38 for predicting no change", "work of separation": "an error in a change of 1.04 J/m², against a bar of 0.45 and 0.54 for predicting no change"}}, "known_limit": "Against measurements of liquid metals on crystals with a gap, this method's works of separation did worse than predicting no change. They are those of ideal, clean faces, and can be many times the measured ones, above all on diamond, SiC and nitrides.", "warnings": ["Nothing tests how far the two crystals would react in time, or whether this interface could be grown. Other faces, endings or oxygen contents can give very different values."], "caution": "Some of these results are doubtful; see the notes after them.", "substrate": {"formula": "Pb2O3", "space_group": "P2_1/c", "lattice_lengths_A": [7.562, 5.659, 7.824], "face": "(10-1)", "cells_in_the_ending": 1, "outer_planes_before_relaxing": "O, O₂ at 0.5 Å, Pb₂ at 1.1 Å, Pb₂ at 1.5 Å", "on_the_relaxed_bare_face": "each element's outermost atom lies at a depth of 0.0 Å for O and 0.9 Å for Pb", "hse06_gap_eV": 1.99, "r2scan_rvv10_gap_without_spin_orbit_coupling_eV": 1.41, "spin_orbit_coupling_included": true, "bare_ionisation_energy_eV": 6.59, "bare_electron_affinity_eV": 4.6}, "film": {"formula": "Zr5Al3C", "space_group": "P6_3/mcm", "lattice_lengths_A": [8.297, 8.297, 5.617], "face": "(10-10)", "cells_in_the_ending": 1, "outer_planes_before_relaxing": "Al₂, Zr₂ at 0.5 Å, Zr₂ at 1.3 Å, Zr₂Al₂C₂ at 2.9 Å", "on_the_relaxed_bare_face": "each element's outermost atom lies at a depth of 0.0 Å for Al, 0.5 Å for Zr and 2.9 Å for C", "note": "The lattice lengths are the unstrained crystal's, and the bare levels the strained film's.", "bare_work_function_eV": 4.73}, "fit": "1 cell of Zr₅Al₃C(10-10) on 1 of Pb₂O₃(10-1), with [0001] along [010], in 48.0 Å² and 106 atoms; the film is strained by +2.3% and +0.8% in the plane and −0.9% along its normal", "values": {"electron_barrier_eV": 0.04, "hole_barrier_eV": 1.95, "work_of_separation_J_per_m2": 4.54, "shortest_distance_across_A": 1.78, "interface_dipole_eV": 0.08}, "standard_errors": {"electron_barrier_eV": 0.2, "hole_barrier_eV": 0.2, "interface_dipole_eV": 0.2}, "definitions": {"electron_barrier_eV": "The substrate's conduction edge less the Fermi level.", "hole_barrier_eV": "The Fermi level less the substrate's valence edge.", "work_of_separation_J_per_m2": "The energy to part the interface into two relaxed slabs, with the film still strained.", "shortest_distance_across_A": "The shortest distance between an atom of the substrate and one of the film.", "interface_dipole_eV": "How far joining raises the film's levels against the substrate's, from where a common vacuum level puts them.", "standard_errors": "Rough allowances for tied endings, a field in a slab, charge in r²SCAN's bands or a semimetal's gap on the k-mesh. They aren't statistical, and leave out the method's own error."}, "search": ["the learned potential PET-MAD, with D3's dispersion, relaxed 32 placings, and has a work of separation of 4.83 J/m² for this one", "Pb₂O₃ ends, before relaxing and in one cell of its face, in O, O₂ at 0.5 Å, Pb₂ at 1.1 Å, Pb₂ at 1.5 Å", "Zr₅Al₃C ends, before relaxing and in one cell of its face, in Al₂, Zr₂ at 0.5 Å, Zr₂ at 1.3 Å, Zr₂Al₂C₂ at 2.9 Å"], "other_endings": [], "bonding": "shortest distance across 1.78 Å (Al–O, the film's atom first); contacts within 1.17 times their covalent radii and 0.7 Å of both atoms' shortest: Al–O 2.1 per nm² at 1.78 Å, Zr–O 16.7 per nm² at 2.10–2.24 Å, Al–Pb 2.1 per nm² at 3.02 Å", "structure": {"cell_A": [[5.659, 0.0, 0.0], [0.0, 8.49, 0.0], [0.0, 0.0, 50.4]], "symbols": "O O O Pb Pb Pb Pb O O O O O O Pb Pb Pb Pb O O O O O O Pb Pb Pb Pb O O O O O O Pb Pb Pb Pb O O O O O O Pb Pb Pb Pb O O O O O O Pb Pb Pb Pb O O O O O O Pb Pb Pb Pb O O O Al Al Zr Zr Zr Zr Zr Zr Al Al C C Zr Zr Zr Zr Al Al Al Al Zr Zr Zr Zr Zr Zr Al Al C C Zr Zr Zr Zr Al Al", "substrate_atoms": 70, "positions_from_the_learned_potential_A": [[2.23, 5.74, 7.26], [4.98, 4.03, 7.49], [2.04, 2.29, 7.81], [4.13, 1.86, 8.21], [4.07, 5.79, 8.28], [1.28, 4.14, 8.38], [1.31, 7.99, 8.36], [3.53, 7.78, 8.88], [0.3, 6.04, 9.28], [3.04, 4.65, 9.78], [0.34, 3.17, 10.17], [3.41, 1.76, 10.53], [0.76, 0.1, 10.65], [4.25, 8.08, 11.23], [4.23, 3.64, 11.34], [1.45, 1.86, 11.6], [1.47, 5.86, 11.68], [4.93, 5.43, 12.19], [2.31, 3.71, 12.38], [5.28, 2.35, 12.79], [2.45, 0.83, 13.34], [5.14, 7.97, 13.76], [2.11, 6.28, 14.01], [4.3, 5.81, 14.46], [4.27, 1.36, 14.49], [1.39, 8.08, 14.85], [1.36, 3.63, 14.88], [3.55, 3.16, 15.33], [0.52, 1.46, 15.58], [3.21, 0.11, 16.0], [0.38, 7.08, 16.55], [3.35, 5.73, 16.97], [0.72, 4.04, 17.22], [4.19, 3.57, 17.67], [4.22, 7.61, 17.7], [1.44, 5.84, 18.06], [1.47, 1.39, 18.08], [4.94, 0.91, 18.54], [2.31, 7.71, 18.79], [5.28, 6.36, 19.21], [2.45, 4.84, 19.76], [5.14, 3.49, 20.17], [2.11, 1.8, 20.42], [4.3, 1.32, 20.88], [4.27, 5.36, 20.9], [1.39, 3.6, 21.26], [1.36, 7.64, 21.29], [3.55, 7.16, 21.75], [0.52, 5.47, 21.99], [3.21, 4.12, 22.41], [0.38, 2.6, 22.96], [3.35, 1.25, 23.38], [0.7, 7.94, 23.74], [4.12, 7.6, 24.0], [4.23, 3.16, 24.07], [1.43, 1.33, 24.47], [1.41, 5.55, 24.26], [4.95, 4.98, 25.01], [2.39, 3.2, 25.31], [5.31, 1.97, 25.61], [2.22, 0.47, 26.36], [4.94, 7.53, 26.77], [1.98, 5.66, 26.85], [4.23, 5.45, 27.16], [4.15, 1.07, 27.33], [1.29, 7.55, 27.83], [1.25, 3.47, 27.24], [2.74, 3.34, 29.36], [5.63, 3.69, 30.14], [2.74, 0.67, 30.21], [2.78, 0.44, 43.14], [5.62, 3.88, 43.14], [4.22, 6.42, 42.62], [1.37, 6.4, 42.61], [5.62, 1.23, 41.84], [2.8, 3.08, 41.84], [2.79, 0.27, 40.31], [5.63, 4.06, 40.31], [2.8, 5.55, 40.3], [5.61, 7.27, 40.3], [4.21, 2.16, 40.27], [1.38, 2.16, 40.27], [2.8, 3.09, 38.69], [5.62, 1.24, 38.69], [4.21, 6.41, 37.93], [1.38, 6.41, 37.93], [5.63, 3.89, 37.45], [2.79, 0.44, 37.44], [2.79, 4.68, 36.05], [5.62, 8.13, 36.05], [4.21, 2.16, 35.57], [1.38, 2.16, 35.56], [5.62, 5.47, 34.74], [2.8, 7.34, 34.74], [2.79, 4.52, 33.15], [5.64, 8.28, 33.16], [2.84, 1.39, 33.21], [5.57, 2.94, 33.21], [4.21, 6.4, 33.17], [1.38, 6.39, 33.18], [2.79, 7.45, 31.54], [5.62, 5.37, 31.54], [4.2, 2.2, 30.65], [1.4, 2.21, 30.77], [5.59, 8.08, 30.39], [2.8, 4.85, 30.34]], "relaxed_positions_A": [[2.23, 5.74, 7.26], [4.98, 4.03, 7.49], [2.04, 2.29, 7.81], [4.13, 1.86, 8.21], [4.07, 5.79, 8.28], [1.28, 4.14, 8.38], [1.31, 7.99, 8.36], [3.53, 7.78, 8.88], [0.3, 6.04, 9.28], [3.04, 4.65, 9.78], [0.34, 3.17, 10.17], [3.41, 1.76, 10.53], [0.76, 0.1, 10.65], [4.25, 8.08, 11.23], [4.23, 3.64, 11.34], [1.45, 1.86, 11.6], [1.47, 5.86, 11.68], [4.93, 5.43, 12.19], [2.31, 3.71, 12.38], [5.28, 2.35, 12.79], [2.45, 0.83, 13.34], [5.14, 7.97, 13.76], [2.11, 6.28, 14.01], [4.3, 5.81, 14.46], [4.27, 1.36, 14.49], [1.39, 8.08, 14.85], [1.36, 3.63, 14.88], [3.55, 3.16, 15.33], [0.52, 1.46, 15.58], [3.21, 0.11, 16.0], [0.38, 7.08, 16.55], [3.35, 5.73, 16.97], [0.72, 4.04, 17.22], [4.19, 3.57, 17.67], [4.22, 7.61, 17.7], [1.44, 5.84, 18.06], [1.47, 1.39, 18.08], [4.94, 0.91, 18.54], [2.31, 7.71, 18.79], [5.28, 6.36, 19.21], [2.45, 4.84, 19.76], [5.14, 3.49, 20.17], [2.11, 1.8, 20.42], [4.3, 1.32, 20.88], [4.27, 5.36, 20.9], [1.39, 3.6, 21.26], [1.36, 7.64, 21.29], [3.55, 7.16, 21.75], [0.52, 5.47, 21.99], [3.21, 4.12, 22.41], [0.38, 2.6, 22.96], [3.35, 1.25, 23.38], [0.68, 7.93, 23.66], [4.13, 7.62, 24.04], [4.24, 3.17, 24.1], [1.43, 1.31, 24.46], [1.44, 5.56, 24.33], [5.01, 4.98, 25.06], [2.37, 3.22, 25.29], [5.3, 1.92, 25.62], [2.31, 0.37, 26.24], [5.02, 7.5, 26.78], [2.02, 5.6, 26.87], [4.28, 5.45, 27.21], [4.17, 1.01, 27.34], [1.39, 7.57, 27.87], [1.29, 3.46, 27.25], [2.71, 3.4, 29.43], [5.58, 3.65, 30.1], [2.66, 0.7, 30.12], [2.73, 0.44, 43.17], [5.56, 3.88, 43.17], [4.16, 6.41, 42.66], [1.32, 6.4, 42.64], [5.57, 1.23, 41.88], [2.74, 3.08, 41.87], [2.74, 0.26, 40.34], [5.57, 4.05, 40.34], [2.75, 5.55, 40.33], [5.56, 7.27, 40.33], [4.15, 2.16, 40.31], [1.32, 2.16, 40.3], [2.74, 3.09, 38.72], [5.57, 1.23, 38.72], [4.15, 6.41, 37.96], [1.32, 6.41, 37.97], [5.57, 3.89, 37.48], [2.73, 0.43, 37.48], [2.74, 4.68, 36.08], [5.57, 8.13, 36.08], [4.15, 2.16, 35.6], [1.32, 2.16, 35.59], [5.57, 5.49, 34.75], [2.73, 7.33, 34.76], [2.74, 4.53, 33.17], [5.56, 8.29, 33.19], [2.78, 1.39, 33.23], [5.53, 2.95, 33.23], [4.15, 6.41, 33.16], [1.32, 6.41, 33.17], [2.72, 7.49, 31.56], [5.57, 5.36, 31.54], [4.13, 2.2, 30.65], [1.34, 2.21, 30.75], [5.5, 8.07, 30.41], [2.74, 4.93, 30.33]], "largest_force_eV_per_A": 0.041}, "notes_on_the_results": {"warnings": ["The Fermi level has reached r²SCAN's own conduction band, whose carriers hold it back, so the barriers are less sure. The edges are read just behind the relaxed atoms.", "The joined cell has rearranged, moving an atom of O in Pb₂O₃ by 3.2 Å, and another search could end elsewhere.", "The crystals have begun to react or mix, and the values include that. These atoms have lost at least half of their shortest bonds to their own crystal, and are bonded to the other: 1 Pb of Pb₂O₃ (from O to Zr), 1 O of Pb₂O₃ (from Pb to Al) and 2 O of Pb₂O₃ (from Pb to Zr)."]}, "run_times": ["structure search with the learned potential PET-MAD and D3 (106 atoms): 293 s on 16 vCPUs (AMD EPYC).", "r²SCAN+rVV10 potentials and edges of a bulk crystal in our DFT code (20 atoms): 25 s on 16 vCPUs (Intel Xeon).", "HSE06 band edges of a bulk crystal in our DFT code (20 atoms): 13 s on 60 vCPUs (AMD EPYC).", "r²SCAN+rVV10 relaxation of a slab in our DFT code, 3 runs (36 to 106 atoms): 56 to 220 s each on 16 vCPUs (Intel Xeon).", "r²SCAN+rVV10 single point of a slab in our DFT code, 3 runs (36 to 106 atoms): 32 to 171 s each on 16 vCPUs (Intel Xeon)."]}